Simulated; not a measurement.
{"material": "I4/mmm Bi₂O₂Te(103) on P2₁/c ZnAs₂(010)", "family": "junctions of semiconductors and insulators", "design": {"substrate": "ZnAs2", "film": "Bi2O2Te", "fit": 1}, "method": "One abrupt interface between two stoichiometric slabs in vacuum, at 0 K, with the film strained to the substrate. Indices are on the axes of each space group's standard setting. Each crystal was relaxed beforehand in r²SCAN+rVV10 in VASP. The learned potential PET-MAD ranked its faces and endings, and with D3 chose the arrangement, and but for magnetic metals and some other magnets set the film's thinning and inner displacements and each slab's far face, which DFT holds as they are. r²SCAN+rVV10 in our DFT code (PAW, 480 eV, dipole correction) relaxed up to 6 Å on each side of the interface, and the same atoms of each slab alone, for up to three pairs of endings. The values are those of the pair with the highest work of separation less the cost of its two cuts, which is the potential's. Band edges are those of the unstrained bulk crystals in HSE06, plus any spin–orbit shift, lined up by the atoms' potentials in each slab's middle, and followed to the interface along any field there. The spin–orbit shifts of Bi₂O₂Te are HSE06's own, on that build. They're how far the whole zone's edges move, against the mean potential, when the coupling is turned on. The spin–orbit shifts of ZnAs₂ are from r²SCAN in VASP.", "check_against_measurements": {"summary": "The valence offsets were compared with published measurements on 103 pairs, whatever face was measured, and the conduction offsets on 40, many of them derived from measured gaps. They were 0.91 and 0.93 eV off (root mean square). Half of the valence offsets were within 0.38 eV, but 19 missed by over 1 eV, and the worst by 3.9 eV. Sorted afterwards, those with a face that is said to be made neutral by a partly filled plane, or with a warning of a field, did no better than predicting no change, and those with a gap of over 6 eV were about 1.2 eV off. The work and the dipole are unchecked. About a fifth of the library was added after this comparison: most of its magnets, ordered alloys and semimetals, every crystal of over 24 atoms, and those with Pr, Nd or a noble gas.", "properties": {"valence offset": {"bar": "missed, with a mean error in a change of 0.92 eV, against a bar of 0.35 and 1.76 for predicting no change", "least_change_taken_as_resolved": "0.95 eV"}, "conduction offset": {"bar": "missed, with a mean error in a change of 0.70 eV, against a bar of 0.35 and 1.42 for predicting no change", "least_change_taken_as_resolved": "0.95 eV"}}}, "known_limit": "Our DFT code often warns that a k-mesh, which is shifted off Γ, lacks the crystal's symmetry. For 107 bulk crystals with that warning, the HSE06 gaps were within 0.1 eV of VASP's. Its effect on the slabs is untested.", "warnings": ["Nothing tests how far the two crystals would react in time, or whether this interface could be grown. Other faces, endings or oxygen contents can give very different values."], "caution": "Some of these results are doubtful; see the notes after them.", "substrate": {"formula": "ZnAs2", "space_group": "P2_1/c", "lattice_lengths_A": [9.262, 7.651, 7.978], "face": "(010)", "cells_in_the_ending": 1, "outer_planes_before_relaxing": "As₂, ZnAs at 0.6 Å, Zn₂As₂ at 1.9 Å, ZnAs at 3.1 Å (the cut goes through a plane of As₄, and leaves it partly filled, with As₂)", "on_the_relaxed_bare_face": "each element's outermost atom lies at a depth of 0.0 Å for As and 0.9 Å for Zn", "hse06_gap_eV": 0.88, "r2scan_rvv10_gap_without_spin_orbit_coupling_eV": 0.49, "spin_orbit_coupling_included": true, "bare_ionisation_energy_eV": 5.32, "bare_electron_affinity_eV": 4.44}, "film": {"formula": "Bi2O2Te", "space_group": "I4/mmm", "lattice_lengths_A": [3.98, 3.98, 12.696], "face": "(103)", "cells_in_the_ending": 1, "outer_planes_before_relaxing": "O, Bi₂Te at 0.7 Å, O at 1.4 Å, O at 2.9 Å", "on_the_relaxed_bare_face": "each element's outermost atom lies at a depth of 0.0 Å for O, 0.5 Å for Bi and 0.6 Å for Te", "note": "The lattice lengths are the unstrained crystal's, and the bare levels the strained film's.", "hse06_gap_eV": 0.1, "r2scan_rvv10_gap_without_spin_orbit_coupling_eV": 0.18, "spin_orbit_coupling_included": true, "bare_ionisation_energy_eV": 4.68, "bare_electron_affinity_eV": 4.58}, "fit": "2 cells of Bi₂O₂Te(103) on 1 of ZnAs₂(010), with [010] along [001], in 72.1 Å² and 152 atoms; the film is strained by +3.8% and +0.2% in the plane and −1.5% along its normal", "values": {"valence_offset_eV": 0.52, "conduction_offset_eV": -0.26, "work_of_separation_J_per_m2": 0.36, "shortest_distance_across_A": 2.74, "interface_dipole_eV": -0.11, "alignment": "straddling (type I), with the lower conduction edge in Bi₂O₂Te and the higher valence edge in Bi₂O₂Te"}, "standard_errors": {"valence_offset_eV": 0.2, "conduction_offset_eV": 0.2, "interface_dipole_eV": 0.2}, "definitions": {"valence_offset_eV": "The film's valence edge less the substrate's.", "conduction_offset_eV": "The film's conduction edge less the substrate's.", "work_of_separation_J_per_m2": "The energy to part the interface into two relaxed slabs, with the film still strained.", "shortest_distance_across_A": "The shortest distance between an atom of the substrate and one of the film.", "interface_dipole_eV": "How far joining raises the film's levels against the substrate's, from where a common vacuum level puts them.", "standard_errors": "Rough allowances for tied endings, a field in a slab, charge in r²SCAN's bands or a semimetal's gap on the k-mesh. They aren't statistical, and leave out the method's own error."}, "search": ["the learned potential PET-MAD, with D3's dispersion, relaxed 32 placings, and has a work of separation of 0.41 J/m² for this one", "ZnAs₂ ends, before relaxing and in one cell of its face, in As₂, ZnAs at 0.6 Å, Zn₂As₂ at 1.9 Å, ZnAs at 3.1 Å (the cut goes through a plane of As₄, and leaves it partly filled, with As₂)", "Bi₂O₂Te ends, before relaxing and in one cell of its face, in O, Bi₂Te at 0.7 Å, O at 1.4 Å, O at 2.9 Å"], "other_endings": [], "bonding": "shortest distance across 2.74 Å (Te–Zn, the film's atom first); contacts within 1.17 times their covalent radii and 0.7 Å of both atoms' shortest: Te–Zn 1.4 per nm² at 2.74 Å, Bi–As 2.8 per nm² at 2.96–2.97 Å", "structure": {"cell_A": [[7.978, 0.0, 0.0], [-1.998, 9.044, 0.0], [0.0, 0.0, 60.48]], "symbols": "As As As Zn As Zn Zn As Zn As As As As As As Zn As Zn Zn As Zn As As As As As As Zn As Zn Zn As Zn As As As As As As Zn As Zn Zn As Zn As As As As As As Zn As Zn Zn As Zn As As As As As As Zn As Zn Zn As Zn As As As O Bi Te Bi O O Bi Te Bi O O Bi Te Bi O O Bi Te Bi O O Bi Te Bi O O Bi Te Bi O O Bi Te Bi O O Bi Te Bi O O Bi Te Bi O O Bi Te Bi O O Bi Te Bi O O Bi Te Bi O O Bi Te Bi O O Bi Te Bi O O Bi Te Bi O O Bi Te Bi O", "substrate_atoms": 72, "positions_from_the_learned_potential_A": [[2.82, 2.27, 7.26], [7.13, 2.18, 7.3], [0.96, 3.7, 7.98], [4.98, 3.02, 8.14], [2.99, 0.72, 9.13], [2.97, 8.6, 9.65], [-0.96, 8.57, 9.7], [7.01, 0.69, 9.24], [1.01, 3.54, 10.4], [4.98, 3.46, 10.62], [2.96, 2.17, 11.13], [7.02, 2.21, 11.17], [-1.02, 6.78, 11.28], [3.03, 6.85, 11.3], [1.02, 5.53, 11.8], [4.97, 5.45, 11.99], [-1.0, 8.44, 13.08], [6.98, 0.74, 13.11], [2.99, 0.74, 13.12], [2.99, 8.44, 13.15], [0.99, 5.52, 14.26], [5.0, 5.55, 14.45], [-0.98, 6.89, 14.94], [2.98, 6.84, 14.97], [3.0, 2.2, 15.08], [6.96, 2.16, 15.11], [0.98, 3.49, 15.6], [4.99, 3.52, 15.8], [2.99, 0.61, 16.9], [2.99, 8.31, 16.94], [-1.0, 8.31, 16.94], [6.98, 0.61, 16.98], [1.0, 3.52, 18.08], [4.97, 3.49, 18.28], [2.97, 2.16, 18.77], [6.99, 2.2, 18.79], [-1.01, 6.84, 18.91], [3.01, 6.89, 18.94], [1.01, 5.55, 19.43], [4.98, 5.52, 19.62], [-1.0, 8.44, 20.73], [6.98, 0.74, 20.76], [2.99, 0.74, 20.77], [2.99, 8.44, 20.8], [0.99, 5.52, 21.91], [5.0, 5.55, 22.1], [-0.98, 6.89, 22.59], [2.98, 6.84, 22.62], [3.0, 2.2, 22.74], [6.96, 2.16, 22.76], [0.98, 3.49, 23.25], [4.99, 3.52, 23.45], [2.99, 0.61, 24.55], [2.99, 8.31, 24.59], [-1.0, 8.31, 24.6], [6.98, 0.61, 24.63], [1.02, 3.62, 25.71], [4.97, 3.52, 25.9], [2.95, 2.21, 26.4], [7.01, 2.28, 26.41], [-1.0, 6.84, 26.55], [2.98, 6.87, 26.58], [1.0, 5.53, 27.18], [4.98, 5.55, 27.23], [-1.03, 8.4, 28.44], [6.95, 0.51, 27.99], [3.01, 0.48, 28.08], [3.01, 8.37, 28.52], [0.98, 5.55, 29.85], [5.02, 5.27, 29.62], [-1.11, 6.73, 30.2], [3.11, 6.66, 30.23], [0.95, 2.42, 53.22], [0.95, 0.24, 52.75], [0.95, 6.48, 52.63], [2.94, 3.25, 52.45], [2.95, 1.09, 51.98], [-1.04, 8.82, 50.57], [-1.04, 6.5, 50.2], [0.96, 3.57, 49.9], [2.95, 0.54, 49.58], [0.95, 7.44, 49.12], [-1.04, 5.93, 47.73], [2.95, 3.67, 47.18], [0.96, 0.72, 47.02], [0.96, 6.81, 46.86], [0.95, 4.55, 46.32], [2.95, 3.1, 44.87], [2.95, 0.84, 44.32], [-1.04, 6.93, 44.17], [0.96, 3.98, 44.01], [0.96, 1.72, 43.46], [2.95, 0.27, 42.02], [0.95, 7.05, 41.47], [2.95, 4.1, 41.31], [0.96, 1.15, 41.15], [-1.04, 7.93, 40.6], [0.95, 6.49, 39.16], [0.96, 4.22, 38.61], [2.95, 1.27, 38.46], [-1.04, 7.37, 38.3], [-1.04, 5.1, 37.75], [0.93, 3.64, 36.32], [0.98, 1.51, 35.83], [0.94, 7.41, 35.61], [3.06, 4.67, 35.38], [2.95, 2.28, 34.89], [0.97, 1.01, 33.43], [-1.04, 7.83, 32.88], [0.95, 4.51, 32.37], [2.97, 1.81, 32.69], [0.97, 8.67, 32.15], [4.94, 2.42, 53.22], [4.94, 0.24, 52.75], [4.94, 6.48, 52.63], [6.93, 3.25, 52.45], [6.93, 1.09, 51.98], [2.95, 8.82, 50.57], [2.95, 6.5, 50.2], [4.94, 3.57, 49.9], [6.94, 0.54, 49.58], [4.94, 7.44, 49.12], [2.95, 5.93, 47.73], [6.94, 3.67, 47.18], [4.94, 0.72, 47.02], [4.94, 6.81, 46.86], [4.94, 4.55, 46.32], [6.94, 3.1, 44.87], [6.94, 0.84, 44.32], [2.95, 6.93, 44.17], [4.95, 3.98, 44.01], [4.94, 1.72, 43.46], [6.94, 0.27, 42.02], [4.94, 7.05, 41.47], [6.94, 4.1, 41.31], [4.95, 1.15, 41.15], [2.95, 7.93, 40.6], [4.94, 6.49, 39.16], [4.94, 4.22, 38.61], [6.94, 1.27, 38.46], [2.95, 7.37, 38.3], [2.95, 5.1, 37.75], [4.95, 3.67, 36.33], [4.94, 1.45, 35.8], [4.92, 7.41, 35.68], [6.91, 4.63, 35.42], [6.94, 2.27, 34.88], [4.93, 0.97, 33.5], [2.97, 7.8, 32.89], [4.95, 4.64, 32.96], [6.93, 1.84, 32.71], [4.94, 8.71, 32.25]], "relaxed_positions_A": [[2.82, 2.27, 7.26], [7.13, 2.18, 7.3], [0.96, 3.7, 7.98], [4.98, 3.02, 8.14], [2.99, 0.72, 9.13], [2.97, 8.6, 9.65], [-0.96, 8.57, 9.7], [7.01, 0.69, 9.24], [1.01, 3.54, 10.4], [4.98, 3.46, 10.62], [2.96, 2.17, 11.13], [7.02, 2.21, 11.17], [-1.02, 6.78, 11.28], [3.03, 6.85, 11.3], [1.02, 5.53, 11.8], [4.97, 5.45, 11.99], [-1.0, 8.44, 13.08], [6.98, 0.74, 13.11], [2.99, 0.74, 13.12], [2.99, 8.44, 13.15], [0.99, 5.52, 14.26], [5.0, 5.55, 14.45], [-0.98, 6.89, 14.94], [2.98, 6.84, 14.97], [3.0, 2.2, 15.08], [6.96, 2.16, 15.11], [0.98, 3.49, 15.6], [4.99, 3.52, 15.8], [2.99, 0.61, 16.9], [2.99, 8.31, 16.94], [-1.0, 8.31, 16.94], [6.98, 0.61, 16.98], [1.0, 3.52, 18.08], [4.97, 3.49, 18.28], [2.97, 2.16, 18.77], [6.99, 2.2, 18.79], [-1.01, 6.84, 18.91], [3.01, 6.89, 18.94], [1.01, 5.55, 19.43], [4.98, 5.52, 19.62], [-1.0, 8.44, 20.73], [6.98, 0.74, 20.76], [2.99, 0.74, 20.77], [2.99, 8.44, 20.8], [0.99, 5.52, 21.91], [5.0, 5.55, 22.1], [-0.98, 6.89, 22.59], [2.98, 6.84, 22.62], [3.0, 2.2, 22.74], [6.96, 2.16, 22.76], [0.98, 3.49, 23.25], [4.99, 3.52, 23.45], [2.99, 0.61, 24.55], [2.99, 8.31, 24.59], [-1.0, 8.31, 24.6], [6.98, 0.61, 24.63], [1.01, 3.61, 25.72], [4.96, 3.51, 25.9], [2.97, 2.19, 26.41], [6.99, 2.26, 26.41], [-0.97, 6.82, 26.54], [2.96, 6.86, 26.58], [1.0, 5.53, 27.21], [4.98, 5.56, 27.22], [-1.02, 8.36, 28.46], [6.95, 0.47, 27.99], [3.03, 0.43, 28.07], [3.01, 8.32, 28.57], [0.99, 5.57, 30.01], [5.03, 5.23, 29.61], [-1.13, 6.72, 30.23], [3.15, 6.63, 30.27], [0.95, 2.43, 53.31], [0.95, 0.25, 52.83], [0.95, 6.48, 52.72], [2.94, 3.26, 52.54], [2.94, 1.1, 52.07], [-1.05, 8.83, 50.66], [-1.04, 6.51, 50.29], [0.95, 3.58, 49.99], [2.95, 0.55, 49.67], [0.95, 7.45, 49.21], [-1.04, 5.94, 47.82], [2.95, 3.68, 47.27], [0.95, 0.73, 47.11], [0.95, 6.82, 46.95], [0.95, 4.56, 46.4], [2.95, 3.11, 44.96], [2.95, 0.85, 44.41], [-1.04, 6.94, 44.25], [0.95, 3.99, 44.1], [0.95, 1.73, 43.55], [2.95, 0.28, 42.11], [0.95, 7.06, 41.56], [2.95, 4.11, 41.4], [0.95, 1.16, 41.24], [-1.04, 7.94, 40.69], [0.95, 6.49, 39.25], [0.95, 4.23, 38.7], [2.95, 1.28, 38.54], [-1.04, 7.37, 38.39], [-1.04, 5.11, 37.84], [0.94, 3.64, 36.4], [0.97, 1.52, 35.92], [0.95, 7.42, 35.69], [3.02, 4.67, 35.47], [2.95, 2.27, 34.95], [0.97, 0.99, 33.5], [-1.05, 7.82, 32.98], [0.95, 4.46, 32.51], [2.96, 1.8, 32.78], [0.96, 8.63, 32.23], [4.94, 2.43, 53.31], [4.94, 0.25, 52.83], [4.93, 6.48, 52.72], [6.92, 3.26, 52.54], [6.93, 1.1, 52.07], [2.94, 8.83, 50.66], [2.95, 6.51, 50.29], [4.94, 3.58, 49.99], [6.94, 0.55, 49.67], [4.94, 7.45, 49.21], [2.95, 5.94, 47.82], [6.94, 3.68, 47.27], [4.94, 0.73, 47.11], [4.94, 6.82, 46.95], [4.94, 4.56, 46.4], [6.94, 3.11, 44.96], [6.94, 0.85, 44.41], [2.94, 6.94, 44.25], [4.94, 3.99, 44.1], [4.94, 1.73, 43.55], [6.94, 0.28, 42.11], [4.94, 7.06, 41.56], [6.93, 4.11, 41.4], [4.94, 1.16, 41.24], [2.94, 7.94, 40.69], [4.94, 6.49, 39.25], [4.94, 4.23, 38.7], [6.94, 1.28, 38.54], [2.95, 7.37, 38.39], [2.95, 5.11, 37.84], [4.94, 3.68, 36.41], [4.93, 1.47, 35.88], [4.93, 7.38, 35.74], [6.88, 4.66, 35.48], [6.94, 2.25, 34.96], [4.92, 0.93, 33.59], [2.96, 7.79, 33.0], [4.94, 4.6, 33.03], [6.92, 1.83, 32.8], [4.94, 8.69, 32.35]], "largest_force_eV_per_A": 0.064}, "notes_on_the_results": {"warnings": ["ZnAs₂'s bare levels, and so the dipole, are those of its partly filled plane, and may be far from a real surface's. So may the line-up, where the crystals hardly bond.", "Spin–orbit coupling may close or invert Bi₂O₂Te's gap, so its edges may be out by a few tenths of an eV.", "In r²SCAN's narrower gaps the two crystals' bands overlap, so charge that passes between them may make the offsets too small.", "The comparison with measurements had no search of the whole zone, and took every spin–orbit shift from r²SCAN, so it doesn't test how the edges of Bi₂O₂Te are found here."]}, "run_times": ["structure search with the learned potential PET-MAD and D3 (152 atoms): 217 s on 16 vCPUs (Intel Xeon).", "r²SCAN+rVV10 potentials and edges of a bulk crystal in our DFT code, 2 runs (5 to 24 atoms): 5 to 14 s each on 16 vCPUs (AMD EPYC, Intel Xeon).", "HSE06 band edges of a bulk crystal in our DFT code (24 atoms): 10 s on 60 vCPUs (AMD EPYC).", "HSE06 band edges of a bulk crystal in our DFT code (5 atoms): 6 s on 16 vCPUs (AMD EPYC).", "r²SCAN+rVV10 relaxation of a slab in our DFT code, 3 runs (72 to 152 atoms): 63 to 307 s each on 16 vCPUs (AMD EPYC, Intel Xeon).", "r²SCAN+rVV10 single point of a slab in our DFT code (152 atoms): 196 s on 60 vCPUs (AMD EPYC).", "r²SCAN+rVV10 single point of a slab in our DFT code, 2 runs (72 to 80 atoms): 99 to 150 s each on 16 vCPUs (AMD EPYC, Intel Xeon).", "HSE06 band edges of ZnAs₂, at listed points and over the zone, in our DFT code (24 atoms): 34 s on 16 vCPUs (AMD EPYC).", "HSE06 band edges of Bi₂O₂Te, at listed points and over the zone, in our DFT code (5 atoms): 12 s on 16 vCPUs (AMD EPYC).", "HSE06 band edges of Bi₂O₂Te over the zone, without and with spin–orbit coupling, each started from r²SCAN, in our DFT code (5 atoms): 234 s on 16 vCPUs (Intel Xeon)."]}